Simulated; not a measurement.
{"subject": "Segregation of In to the Σ3 (110) twist boundary of Mo (bcc)", "series": ["Guests at the Σ3 (110) twist boundary of Mo (bcc), in which the guest changes", "In at the grain boundaries of Mo (bcc), in which the boundary changes", "In at the Σ3 (110) twist boundary of bcc metals, in which the host changes"], "method": "Plane-wave PAW r²SCAN, at a cutoff of 450 eV, with no spin–orbit coupling, zero-point energy or entropy. The periodic cell has 156 sites and one guest for every 0.84 nm² of the boundary, 9.5 Å from its images. Its size is fixed, and its second boundary, whose atoms are held, is 15.6 Å away. The learned potential PET-MAD proposed forms at the boundary from 27 starts. r²SCAN relaxed 7 of those forms, mostly the likeliest to be lowest. The perfect crystal, in a cell of 128 sites, was searched likewise. The starts had the guest both on sites and in holes, and an atom that it replaces goes to the perfect crystal. The boundary has more symmetry than the whole cell, so some of the forms that were relaxed may be near copies. Only the lowest of any that match is listed. A guest beside a vacancy wasn't tried, and a large one may lie lower there. Relaxations ran to 0.015 eV/Å, looser than the program's default, on 4 k-points with a Gaussian smearing of 0.25 eV. Each energy is a single point on 23 k-points, at a smearing of 0.15 eV, with a search for lower electronic states, extrapolated to no smearing. In those the program solves a few k-points and interpolates to the rest, which isn't its default, and the search's trials take a coarser mesh. The other cells' meshes are about as dense. The other methods are such single points on r²SCAN's lowest structures, scaled to their own volume of Mo: PBEsol (300 eV, lengths × 0.9932) and RPBE (300 eV, lengths × 1.008). Neighbours are an element's atoms up to 1.25 times as far as its nearest. A segregation energy is a form's energy less that of the guest's lowest form in the perfect crystal, so a negative one means that the boundary binds it. Whether the guest would dissolve or precipitate isn't tested.", "known_errors": "In our tests on 14 cases in metals, twice the area moved the lowest segregation energy by 0.04 eV on average (6% of the mean size, and at most 0.20 eV), and the change in the work of separation by 0.05 eV on average (5% of the mean size, and at most 0.39 eV). Harder searches on other potentials found a form over 0.05 eV lower, in the bulk or at the boundary, in none of 40 random cases, and on the faces in 1 of 40.", "lab_check": "This sort missed its lab check, of segregation energies in metals. Differences between guests' enthalpies in one metal were off by 0.43 eV, or 139% of their measured size. The median of three of our higher-energy boundaries stood for a polycrystal. Ours is the lowest site's energy at 0 K, while a measurement is made hot, and averages over many sites.", "clean_boundary": {"method": "r²SCAN", "crystal": "bcc", "sigma": 3, "disorientation_deg": 60.0, "energy_J_m2": 0.673, "excess_volume_A": 0.07, "work_of_separation_J_m2": 5.39, "roomiest_hole_radius_A": 1.93, "roomiest_hole_radius_in_the_bulk_A": 1.76, "repeat_in_coincidence_cells": 1, "found_by": "A search of 2,604 trials on interatomic potentials, ranked by the learned PET-MAD, varied the grains' slide, the boundary's number of atoms and its repeat, at the crystal's composition. r²SCAN relaxed the lowest candidates, and this is the lowest of those that ended soundly, or the simplest that ties with it."}, "in_the_perfect_crystal": [{"form": "in place of Mo", "r²SCAN": {"site_without_the_guest": {"neighbours": "14 Mo at a mean 2.91 Å", "Voronoi_volume_A3": 15.6}, "guest_to_neighbours_A": {"Mo": [2.8, 2.8, 2.81, 2.81, 2.81, 2.81, 2.81, 2.81, 3.13, 3.13, 3.13, 3.13, 3.13, 3.13]}, "guest_Voronoi_volume_A3": 16.5, "largest_move_of_the_host_A": 0.08, "guest_Bader_charge_e": -0.07}}], "at_the_boundary": [{"form": "in place of Mo, 1.2 Å from the plane", "r²SCAN": {"site_without_the_guest": {"neighbours": "13 Mo at a mean 2.89 Å", "Voronoi_volume_A3": 15.8}, "guest_to_neighbours_A": {"Mo": [2.74, 2.77, 2.79, 2.79, 2.81, 2.82, 2.85, 2.87, 3.09, 3.09, 3.12, 3.14, 3.16]}, "guest_Voronoi_volume_A3": 16.8, "largest_move_of_the_host_A": 0.13, "guest_Bader_charge_e": -0.1, "segregation_energy_eV": -0.13}}, {"form": "in place of Mo, 1.2 Å from the plane", "r²SCAN": {"site_without_the_guest": {"neighbours": "13 Mo at a mean 2.89 Å", "Voronoi_volume_A3": 15.8}, "guest_to_neighbours_A": {"Mo": [2.75, 2.77, 2.78, 2.79, 2.81, 2.81, 2.84, 2.85, 3.08, 3.14, 3.14, 3.15, 3.15]}, "guest_Voronoi_volume_A3": 16.8, "largest_move_of_the_host_A": 0.14, "guest_Bader_charge_e": -0.11, "segregation_energy_eV": -0.08}}, {"form": "in place of Mo, 1.1 Å from the plane (the roomiest site)", "r²SCAN": {"site_without_the_guest": {"neighbours": "14 Mo at a mean 2.93 Å", "Voronoi_volume_A3": 16.1}, "guest_to_neighbours_A": {"Mo": [2.8, 2.8, 2.81, 2.81, 2.83, 2.83, 2.84, 2.85, 3.11, 3.12, 3.15, 3.17, 3.19, 3.25]}, "guest_Voronoi_volume_A3": 16.9, "largest_move_of_the_host_A": 0.1, "guest_Bader_charge_e": -0.09, "segregation_energy_eV": -0.05}}, {"form": "in place of Mo, 3.4 Å from the plane (the tightest site)", "r²SCAN": {"site_without_the_guest": {"neighbours": "14 Mo at a mean 2.90 Å", "Voronoi_volume_A3": 15.5}, "guest_to_neighbours_A": {"Mo": [2.79, 2.79, 2.8, 2.8, 2.8, 2.8, 2.8, 2.81, 3.08, 3.09, 3.12, 3.13, 3.14, 3.14]}, "guest_Voronoi_volume_A3": 16.4, "largest_move_of_the_host_A": 0.11, "guest_Bader_charge_e": -0.06, "segregation_energy_eV": 0.15}}], "lowest_form": {"segregation_energy_eV": {"r²SCAN": -0.13, "PBEsol": -0.1, "RPBE": -0.11}, "agreement": "The methods agree on the sign. In r²SCAN, PBEsol and RPBE the boundary binds the guest. They span 0.03 eV, or 23% of the largest."}, "cohesion": {"method": "The cell is parted at the weakest cut that was found for the clean boundary (others may be as weak) by 13 Å of vacuum, with a dipole correction, and relaxed. The change in the work of separation is the guest's energy on the faces less that in its lowest form at the boundary (Rice and Wang's measure), so a positive one strengthens it and a negative one embrittles it. This is ideal brittle parting, with no plasticity, and it matters only as far as the guest gathers there. r²SCAN relaxed 2 of the potential's forms on the faces.", "lab_check": "This sort passed its lab check, of the sign of a guest's effect on cohesion in metals. Most of those measurements are loose, and the size of the change is unchecked.", "with_the_guest_in_its_lowest_form_on_or_just_under_either_face": {"form": "in place of Mo, 0.6 Å beyond the outermost plane of a face", "r²SCAN": {"site_without_the_guest": {"neighbours": "10 Mo at a mean 2.86 Å"}, "guest_off_that_site_A": 0.59, "guest_to_neighbours_A": {"Mo": [2.88, 2.88, 2.89, 2.89, 3.14, 3.14, 3.19, 3.19, 3.47, 3.47]}, "largest_move_of_the_host_A": 0.11, "guest_Bader_charge_e": -0.12, "change_in_work_function_eV": 0.0, "segregation_energy_eV": -2.18}, "change_in_work_of_separation_eV_per_guest": {"r²SCAN": -2.05, "PBEsol": -2.08, "RPBE": -2.05}, "at_this_coverage": {"r²SCAN": {"J_m2": -0.39, "percent_of_the_clean_work": -7.2}}, "agreement": "The methods agree on the sign. In r²SCAN, PBEsol and RPBE it lowers the work of separation of the boundary. They span 0.03 eV, or 1% of the largest."}, "with_the_guest_left_where_that_cut_finds_it": {"form": "in place of Mo, 0.6 Å beyond the outermost plane of a face", "r²SCAN": {"site_without_the_guest": {"neighbours": "10 Mo at a mean 2.87 Å"}, "guest_off_that_site_A": 0.58, "guest_to_neighbours_A": {"Mo": [2.87, 2.87, 2.89, 2.89, 3.14, 3.14, 3.18, 3.18, 3.47, 3.47]}, "largest_move_of_the_host_A": 0.11, "guest_Bader_charge_e": -0.12, "change_in_work_function_eV": 0.01, "segregation_energy_eV": -2.18}, "change_in_work_of_separation_eV_per_guest": {"r²SCAN": -2.05, "PBEsol": -2.06, "RPBE": -2.05}, "at_this_coverage": {"r²SCAN": {"J_m2": -0.39, "percent_of_the_clean_work": -7.2}}, "agreement": "The methods agree on the sign. In r²SCAN, PBEsol and RPBE it lowers the work of this parting, which isn't the easiest. They span 0.01 eV, or 0% of the largest."}}, "structure": {"about": "The lowest form at the boundary, relaxed in r²SCAN, in Å, from the guest outwards. The boundary is normal to z.", "cell": [[7.718, 5.457, 0.0], [-7.718, 5.457, 0.0], [-1.294, -1.03, 29.101]], "atoms": "In 0.00 0.00 0.00; Mo -1.35 0.17 -2.38; Mo 2.62 -0.90 0.02; Mo -1.34 -0.88 2.28; Mo -0.02 -2.79 0.03; Mo 1.30 0.98 2.29; Mo -0.01 2.81 0.03; Mo -2.66 1.02 -0.06; Mo 1.29 1.09 -2.32; Mo 1.26 -1.67 -2.27; Mo 1.26 -1.75 2.21; Mo -2.59 -1.75 -0.04; Mo 2.53 1.86 0.01; Mo -1.30 1.86 2.20; Mo -1.32 -2.57 -2.35; Mo -1.32 2.90 -2.35; Mo 2.54 -3.60 0.02; Mo -1.31 -3.60 2.23; Mo 3.85 0.05 2.23; Mo -0.02 0.06 4.46; Mo -3.88 0.05 2.23; Mo 1.27 3.70 2.23; Mo 3.86 -0.70 -2.36; Mo -3.87 -0.71 -2.37; Mo 1.27 3.80 -2.29; Mo -0.03 -0.74 -4.56; Mo 3.85 2.03 -2.36; Mo -3.88 2.04 -2.34; Mo -0.02 2.00 -4.55; Mo 1.27 -4.40 -2.29; Mo -0.01 -2.68 4.45; Mo 3.84 -2.68 2.24; Mo 1.27 -4.51 2.24; Mo -3.88 -2.68 2.21; Mo 2.56 -0.86 4.45; Mo 5.12 0.99 -0.05; Mo 2.55 0.17 -4.55; Mo -5.17 -0.86 0.01; Mo -2.60 0.97 4.45; Mo -0.03 2.79 4.45; Mo -2.60 1.09 -4.56; Mo 5.14 -1.74 -0.04; Mo -0.01 -5.44 0.02; Mo -2.60 -1.77 4.45; Mo 2.56 1.88 4.45; Mo -2.59 -1.64 -4.57; Mo -0.02 -3.46 -4.55; Mo 2.54 -2.55 -4.54; Mo 2.55 2.90 -4.56; Mo 2.55 -3.57 4.44; Mo -0.02 4.72 -4.55; Mo 6.40 0.17 -2.34; Mo 6.40 -0.85 2.23; Mo 5.12 0.97 4.44; Mo -1.31 -0.85 6.67; Mo 1.27 0.98 6.67; Mo -5.16 -0.85 4.45; Mo -5.17 0.17 -4.55; Mo -1.31 0.17 -6.78; Mo 5.13 1.09 -4.56; Mo 1.27 1.08 -6.77; Mo -0.02 -5.41 4.45; Mo 5.13 -1.77 4.43; Mo 1.27 -1.75 6.67; Mo 5.12 -1.64 -4.56; Mo -1.31 1.88 6.68; Mo 1.26 -1.65 -6.77; Mo -1.30 -2.56 -6.78; Mo -1.31 2.89 -6.78; Mo -1.31 -3.58 6.67; Mo 3.84 0.06 6.67; Mo -3.88 0.06 6.67; Mo 1.27 3.70 6.67; Mo 3.84 -0.74 -6.77; Mo -3.88 -0.74 -6.78; Mo 1.27 3.81 -6.77; Mo 3.84 1.99 -6.78; Mo -3.88 1.99 -6.78; Mo 1.27 -4.48 6.67; Mo 3.84 -2.67 6.68; Mo 1.27 -4.38 -6.77; Mo -3.88 -2.66 6.69; Mo -0.02 0.07 8.88; Mo -0.01 -0.75 -9.00; Mo -0.01 1.98 -9.00; Mo -0.02 -2.66 8.88; Mo 6.41 -0.85 6.68; Mo 2.56 -0.84 8.90; Mo -0.02 2.80 8.89; Mo -2.59 0.98 8.90; Mo 6.41 0.16 -6.78; Mo 2.55 0.16 -9.00; Mo -2.59 -1.75 8.89; Mo -2.59 1.07 -9.00; Mo 2.56 1.89 8.89; Mo -2.59 -1.66 -9.00; Mo -0.01 -3.48 -9.00; Mo 2.55 -2.57 -9.00; Mo 2.55 2.89 -9.00; Mo 2.56 -3.57 8.89; Mo -0.02 4.71 -9.00; Mo 5.13 0.98 8.90; Mo -5.16 -0.84 8.90; Mo -5.17 0.16 -9.00; Mo -0.02 -5.39 8.88; Mo 5.12 -1.75 8.89; Mo 5.13 1.07 -9.00; Mo 5.13 -1.66 -9.00; Mo -1.30 -0.84 11.09; Mo 1.26 1.00 11.08; Mo 1.26 -1.73 11.08; Mo -1.30 0.15 -11.23; Mo -1.30 1.89 11.09; Mo 1.27 1.06 -11.24; Mo 1.27 -1.66 -11.24; Mo -1.30 -2.58 -11.23; Mo -1.30 2.88 -11.23; Mo -1.30 -3.57 11.09; Mo 1.26 3.73 11.08; Mo 3.84 0.06 11.15; Mo -3.88 0.06 11.15; Mo 3.84 -0.75 -11.23; Mo -3.88 -0.75 -11.23; Mo 1.27 3.79 -11.23; Mo 1.26 -4.45 11.08; Mo 3.84 1.98 -11.23; Mo -3.88 1.98 -11.23; Mo 3.84 -2.66 11.15; Mo -3.88 -2.66 11.15; Mo 1.27 -4.39 -11.23; Mo 6.42 -0.84 11.09; Mo 6.42 0.15 -11.23; Mo -0.02 0.03 13.38; Mo -0.01 -0.76 -13.46; Mo -0.01 1.97 -13.46; Mo -0.02 -2.70 13.38; Mo -0.02 2.76 13.38; Mo 2.56 0.15 -13.46; Mo 2.56 0.94 13.45; Mo -2.58 1.06 -13.44; Mo -2.60 -0.91 13.46; Mo -2.59 -1.67 -13.44; Mo 2.56 -1.79 13.45; Mo -2.60 1.82 13.46; Mo -0.01 -3.49 -13.46; Mo 2.56 -2.58 -13.46; Mo 2.56 2.87 -13.46; Mo -2.60 -3.64 13.46; Mo -0.01 4.70 -13.46; Mo -5.16 0.15 -13.45; Mo 5.12 -0.91 13.46; Mo 5.13 1.06 -13.44; Mo -5.15 0.94 13.45; Mo -0.02 -5.42 13.38; Mo 5.13 -1.67 -13.44; Mo -5.15 -1.79 13.45"}, "run_times": ["relaxations with the learned potential PET-MAD, which propose the guest's sites, 3 runs (128 to 156 atoms): 96 to 97 s each on 16 vCPUs (AMD EPYC, Intel Xeon).", "r²SCAN relaxation, 13 runs (128 to 156 atoms): 177 to 648 s each on 8 vCPUs (AMD EPYC, AMD EPYC 9755, Intel Xeon).", "r²SCAN single point, with a search for lower electronic states, in the DFT code, 9 runs (128 to 156 atoms): 340 to 2,041 s each on 16 vCPUs (AMD EPYC, AMD EPYC 9755, Intel Xeon).", "r²SCAN single point, with a search for lower electronic states, in the DFT code, 2 runs (128 to 156 atoms): 39 to 82 s each on one H200.", "PBEsol stresses of the perfect crystal, for its lattice, in the DFT code (1 atoms): 5 s on 16 vCPUs (AMD EPYC).", "PBEsol single point, with a search for lower electronic states, in the DFT code, 3 runs (128 to 156 atoms): 144 to 467 s each on 16 vCPUs (AMD EPYC).", "RPBE stresses of the perfect crystal, for its lattice, in the DFT code (1 atoms): 4 s on 16 vCPUs (AMD EPYC).", "RPBE single point, with a search for lower electronic states, in the DFT code, 3 runs (128 to 156 atoms): 100 to 818 s each on 16 vCPUs (AMD EPYC, Intel Xeon).", "PBEsol single point, with a search for lower electronic states, in the DFT code, 2 runs (156 atoms): 25 to 29 s each on one H200.", "RPBE single point, with a search for lower electronic states, in the DFT code, 2 runs (156 atoms): 22 to 30 s each on one H200.", "r²SCAN relaxation (156 atoms): 14 s on one H200.", "r²SCAN relaxation, 3 runs (156 atoms): 506 to 540 s each on 16 vCPUs (AMD EPYC).", "r²SCAN single point, with a search for lower electronic states, in the DFT code, 2 runs (156 atoms): 97 to 99 s each on one H100.", "PBEsol single point, with a search for lower electronic states, in the DFT code, 2 runs (156 atoms): 37 to 38 s each on one H100.", "RPBE single point, with a search for lower electronic states, in the DFT code, 2 runs (156 atoms): 40 to 43 s each on one H100."]}